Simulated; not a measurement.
{"material": "amorphous Sb₂₅Ge₁₇Si₁₀S₄₈", "family": "chalcogenide glasses", "design": {"Ge": 17, "As": 0, "Sb": 25, "Si": 10, "Ga": 0, "chalcogens": {"S": 100}}, "nominal_atomic_percent": {"Sb": 25, "Ge": 17, "Si": 10, "S": 48.0}, "method": "One small cell of this glass, which a learned potential quenched from the melt. r²SCAN-D3 in the DFT code relaxed the atoms without spin, in a cell whose volume the potential had set, and HSE06 was run on the result. A gap lies between a cell's highest filled and lowest empty levels at Γ. The gap without tail states leaves about four orbitals per hundred atoms out of each band. The formation energy is from the elements' crystals, with no correction. The quench is many orders of magnitude faster than any real melt's, and the glass has no hydrogen or pores, so a deposited film may be denser or lighter. This composition may crystallise or unmix when it is really melted. In tests r²SCAN-D3 lowered the potential's resting cells by 20 to 75 meV/atom, so the potential's structures are approximate.", "check_against_measurements": "None of these values has been checked against measurements.", "atoms_in_the_cell": {"Ge": 14, "S": 39, "Sb": 20, "Si": 8}, "shows_crystalline_order": false, "formation_energy_ev_per_atom": -0.245, "r2scan_gap_ev": 0.657, "r2scan_gap_without_tail_states_ev": 1.59, "hse06_gap_ev": 0.984, "hse06_gap_without_tail_states_ev": 1.96, "relaxation": {"converged": true, "steps": 15, "energy_change_ev": -2.656, "largest_force_left_ev_per_angstrom": 0.059}, "structure_from_the_learned_potential": {"cubic_cell_side_angstrom": 13.152, "positions_angstrom": {"Ge": [[2.508, 12.786, 5.457], [10.523, 0.768, 3.972], [1.094, 7.438, 8.919], [0.626, 1.07, 6.617], [9.565, 11.231, 9.043], [1.511, 2.456, 3.593], [10.343, 9.527, 3.246], [7.685, 4.28, 7.898], [9.739, 2.95, 10.827], [4.001, 2.805, 6.91], [3.659, 8.766, 4.988], [1.2, 9.654, 7.734], [4.379, 5.548, 12.95], [4.596, 10.774, 12.265]], "S": [[8.211, 11.731, 0.435], [10.048, 4.455, 4.5], [7.775, 1.987, 5.585], [11.793, 5.85, 1.833], [9.024, 9.877, 10.796], [3.126, 7.153, 9.906], [10.892, 9.257, 1.006], [7.025, 5.266, 5.947], [8.551, 6.58, 1.858], [10.729, 7.656, 4.481], [10.92, 3.177, 12.741], [8.565, 5.917, 9.205], [2.539, 7.021, 0.043], [9.465, 0.702, 10.956], [0.246, 2.983, 1.826], [11.956, 13.029, 7.195], [6.78, 1.699, 0.194], [2.506, 0.473, 3.304], [4.554, 12.084, 0.973], [3.061, 10.774, 8.385], [3.236, 9.192, 2.638], [4.413, 0.739, 6.259], [9.71, 1.989, 2.114], [0.868, 1.685, 11.921], [11.827, 12.795, 2.447], [6.149, 9.16, 12.626], [5.998, 11.906, 10.811], [11.692, 3.3, 9.564], [0.853, 11.233, 0.362], [1.352, 9.164, 5.553], [6.723, 0.298, 3.079], [1.815, 6.131, 3.286], [0.671, 4.852, 12.002], [6.884, 3.844, 2.876], [12.846, 2.267, 4.951], [4.465, 11.016, 4.966], [6.935, 8.09, 4.58], [5.126, 6.35, 1.907], [3.48, 3.443, 0.679]], "Sb": [[12.618, 8.704, 10.692], [1.569, 5.319, 6.892], [7.661, 9.987, 3.231], [9.481, 2.328, 7.364], [4.224, 6.245, 7.942], [5.97, 11.271, 6.903], [12.559, 11.033, 3.958], [1.726, 2.848, 8.344], [6.961, 8.519, 7.008], [0.379, 9.319, 1.8], [9.639, 9.589, 6.95], [1.923, 10.052, 11.673], [10.341, 6.909, 0.194], [8.081, 0.346, 9.01], [5.337, 3.803, 9.164], [12.42, 11.31, 8.986], [8.46, 11.681, 5.418], [3.197, 4.39, 4.504], [1.905, 12.366, 9.871], [7.649, 4.772, 11.143]], "Si": [[12.588, 3.218, 11.467], [1.475, 3.293, 0.119], [7.984, 3.899, 4.678], [7.404, 10.696, 11.869], [7.625, 1.99, 2.145], [6.485, 12.9, 1.025], [3.2, 7.156, 2.03], [10.161, 6.12, 3.156]]}}, "structure_relaxed_by_dft": {"cubic_cell_side_angstrom": 13.152, "positions_angstrom": {"Ge": [[2.908, 13.085, 5.203], [10.413, 0.674, 3.559], [1.129, 7.26, 8.921], [1.021, 0.748, 6.704], [9.615, 11.503, 8.992], [1.58, 2.424, 3.671], [10.139, 9.333, 3.199], [7.989, 4.447, 7.856], [9.661, 3.58, 11.049], [4.493, 2.455, 7.555], [3.292, 8.797, 5.191], [1.23, 9.579, 7.853], [4.533, 5.547, 0.125], [4.512, 10.299, 12.136]], "S": [[7.947, 11.752, 13.135], [10.132, 4.103, 4.098], [8.043, 1.878, 5.594], [12.053, 6.042, 1.957], [8.871, 9.81, 10.426], [3.202, 7.202, 9.942], [10.835, 9.211, 0.97], [7.214, 5.198, 5.857], [8.713, 6.311, 1.605], [10.372, 7.491, 4.533], [10.771, 3.745, 12.996], [8.961, 6.314, 8.703], [2.735, 7.077, 0.298], [9.189, 1.401, 11.194], [0.164, 3.103, 2.117], [12.314, 12.789, 7.211], [6.288, 1.679, 0.087], [2.239, 0.332, 3.117], [4.328, 11.803, 0.643], [2.794, 11.224, 8.213], [3.035, 9.212, 2.891], [4.546, 1.47, 5.494], [9.314, 1.45, 1.653], [0.54, 1.846, 12.194], [11.558, 12.508, 2.09], [6.164, 8.799, 12.432], [5.623, 11.392, 10.476], [11.593, 3.769, 9.798], [0.933, 11.117, 0.523], [1.079, 9.409, 5.655], [6.335, 0.048, 2.825], [2.047, 6.159, 3.787], [0.708, 5.039, 12.285], [6.724, 3.589, 2.935], [0.026, 2.184, 5.295], [4.257, 11.241, 5.061], [6.644, 8.251, 4.733], [5.195, 6.339, 2.289], [3.396, 3.431, 0.865]], "Sb": [[12.834, 8.363, 10.976], [2.277, 4.547, 7.079], [7.476, 9.798, 3.055], [9.75, 2.4, 7.318], [4.501, 6.139, 8.144], [6.11, 11.763, 6.65], [12.232, 10.976, 3.858], [2.105, 2.146, 8.699], [6.863, 9.004, 7.053], [0.212, 9.169, 1.844], [9.538, 10.022, 6.75], [1.841, 9.926, 11.797], [10.646, 6.791, 0.105], [8.164, 0.713, 9.107], [5.979, 4.106, 9.644], [12.409, 10.99, 9.081], [8.354, 11.845, 4.812], [3.496, 4.199, 4.396], [1.681, 12.26, 10.14], [8.061, 5.777, 10.897]], "Si": [[12.487, 3.54, 11.716], [1.387, 3.385, 0.379], [8.074, 3.741, 4.577], [7.226, 10.477, 11.577], [7.303, 1.778, 1.984], [6.197, 12.788, 0.718], [3.273, 7.161, 2.338], [10.233, 5.989, 3.062]]}}, "run_times": ["a learned potential's quench at 0.5 K/ps in LAMMPS, 4 melts to a run, 4 runs (400 atoms): 6,809 to 6,998 s each on 4 vCPUs (AMD EPYC).", "a learned potential's quench of 6 small cells in LAMMPS (81 atoms): 297 s on 4 vCPUs (AMD EPYC).", "r²SCAN-D3 relaxation, 6 runs (79 to 81 atoms): 72 to 194 s each on 16 vCPUs (AMD EPYC, Intel Xeon).", "r²SCAN-D3 single point, 6 runs (79 to 81 atoms): 8 to 26 s each on 16 vCPUs (AMD EPYC, Intel Xeon).", "HSE06 single point, 6 runs (79 to 81 atoms): 23 to 56 s each on 16 vCPUs (AMD EPYC, Intel Xeon)."]}